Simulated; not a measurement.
{"formula": "La2AuAl6Si4", "space_group": "R-3m", "property": "Bader charges", "method": {"name": "r²SCAN, with Bader's analysis of the density", "program": "our DFT code", "known_error": "In our tests on over 100 crystals, our DFT code's and VASP's mean charges of an element differed by 0.01 e in the median, and by about 0.3 e at most, in perchlorates, where our DFT code's match a calculation with all the electrons."}, "notes": ["Sites are numbered by element in the order of the structure's list, and are given only where an element's atoms differ by 0.05 e or more.", "A Bader charge is not an oxidation state: in a salt it's usually smaller, and in an alloy it also counts how the atoms share the space.", "Our own script averages the atoms' charges, and gives any maximum of the density on a bond between two like atoms of a non-metal or metalloid to those atoms.", "Electrons between the atoms, as in an electride, count as an atom's unless the density has a maximum there.", "The values leave out spin–orbit coupling."], "values": {"mean_charges_e": {"La": 1.44, "Au": -3.94, "Al": 1.82, "Si": -2.46}, "charges_of_unlike_sites_e": {"Al1": 1.78, "Al2": 1.76, "Al3": 1.91}, "mean_basin_volumes_Å3": {"La": 23.3, "Au": 38.8, "Al": 8.4, "Si": 34.1}}, "structure": {"cell": {"a": 4.222, "c": 52.949}, "sites": [["La", "6c", 0, 0, 0.4333], ["Au", "3a", 0, 0, 0], ["Al", "6c", 0, 0, 0.0492], ["Al", "6c", 0, 0, 0.1844], ["Al", "6c", 0, 0, 0.3181], ["Si", "6c", 0, 0, 0.1367], ["Si", "6c", 0, 0, 0.2695]], "relaxed_in": "r²SCAN", "starting_structure": "a guess, made by putting other elements into another crystal's structure, and relaxing or resizing it with learned potentials"}, "ground_state": {"method": "r²SCAN", "program": "our DFT code", "energy_above_hull_meV_per_atom": 0, "magnetic_order": "none"}, "run_times": {"this_property": ["Our DFT code, r²SCAN single point with Bader charges (13 atoms, 361 k-points): 37 s on 4 vCPUs (AMD EPYC)."]}}